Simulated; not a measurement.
{"formula": "NaLuPdO3", "space_group": "C2/m", "property": "orbital make-up of the electronic states", "method": {"name": "r²SCAN, with Löwdin's projections of the states", "program": "our DFT code", "known_error": "In our tests on 61 crystals, our DFT code and VASP agreed within 0.05 eV on a centre and 1 point on a share nine times in ten, but another choice of orbitals often changes a share by 10 to 60% of itself, and typically moves a centre by 0.1 eV, or by 0.3 for an early metal's d and 0.7 for a metal's p."}, "notes": ["Our DFT code projects the states on free atoms' orbitals, made orthogonal by Löwdin's method, and our own script averages over energy, so counts and shares are approximate.", "A shell's centre is the mean energy of the middle 80% of its filled states, over all its element's atoms, and its marks are the means around their 10% and 90% points. Its count includes its share of the bonds, so a formally empty shell has one too.", "What a shell has below the lowest energy that is counted, as in the 2s bands of N, O and F, is left out, so its count can be short.", "Energies are from the valence-band top, and states are counted down to −12 eV. A shell may have gaps between its marks, so its centre is a mean and needn't be a level. Weight in a distant band can pull a mark far out, and the centre too.", "The shares of the highest filled and the lowest empty state are means over any states that are degenerate with them. Those within 0.3 eV can differ, since a flatter band nearby can outweigh that state.", "The rest of the states lies in shells that aren't named, such as most elements' outer s, or in no orbital, as between the atoms. Most metals' empty p shells aren't projected on, so their neighbours' counts and shares take in part of that weight.", "The d shell of Lu is wide enough to take in part of the neighbours' states, so its weight in the filled states can be too high.", "r²SCAN puts Lu's filled 4f levels too high, so their centre is too shallow.", "These states are calculated without spin–orbit coupling, which would split Lu 4f."], "caution": "The crystal's structure or ground state is in some doubt; see the notes after the results.", "values": {"filled_shells": {"Lu 5d": {"electrons_per_atom": 1.2, "centre_eV": -3.84, "lower_mark_eV": -5.8, "upper_mark_eV": -1.4}, "Lu 4f": {"electrons_per_atom": 14.0, "centre_eV": -3.29, "lower_mark_eV": -3.6, "upper_mark_eV": -2.9}, "Pd 4d": {"electrons_per_atom": 8.5, "centre_eV": -2.63, "lower_mark_eV": -5.9, "upper_mark_eV": -0.5}, "O 2p": {"electrons_per_atom": 5.0, "centre_eV": -3.48, "lower_mark_eV": -6.0, "upper_mark_eV": -1.0}}, "shares_within_0.3_eV_of_the_valence_band_top_percent": {"Pd 4d": 64, "O 2p": 28, "Lu 5d": 1, "the rest": 7}, "shares_within_0.3_eV_of_the_conduction_band_bottom_percent": {"Pd 4d": 57, "O 2p": 27, "Lu 5d": 1, "the rest": 15}, "shares_of_the_highest_filled_state_percent": {"Pd 4d": 66, "O 2p": 25, "Lu 5d": 1, "the rest": 7}, "shares_of_the_lowest_empty_state_percent": {"Pd 4d": 58, "O 2p": 25, "Lu 5d": 1, "the rest": 15}}, "structure": {"cell": {"a": 12.6, "b": 3.819, "c": 6.594, "beta": 104.91}, "sites": [["Na", "4i", 0.1527, 0, 0.0728], ["Lu", "4i", 0.1504, 0, 0.5824], ["Pd", "4i", 0.4954, 0, 0.7568], ["O", "4i", 0.005, 0, 0.296], ["O", "4i", 0.3271, 0, 0.6437], ["O", "4i", 0.3397, 0, 0.2073]], "relaxed_in": "r²SCAN", "starting_structure": "a guess, made by putting other elements into a structure that a learned potential had relaxed, and scaling its cell"}, "ground_state": {"method": "r²SCAN", "program": "our DFT code", "energy_above_hull_meV_per_atom": 110, "magnetic_order": "none"}, "notes_on_the_results": {"notes": ["The remaining notes are on the crystal's structure and ground state.", "In our tests on compounds of Rh, Ir, Pd, Pt or Au with oxygen or a halogen, so narrow a gap in r²SCAN was typically 45 to 65% narrower than HSE06's, which may itself be too wide."]}, "run_times": {"this_property": ["Our DFT code, r²SCAN single point with density of states (12 atoms, 320 k-points, 2,025-point k-mesh for the density of states): 87 s on 16 vCPUs (Intel Xeon)."]}}